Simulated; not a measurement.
{"series": "Single impacts of Ar on Si(111), with one H on each top Si atom, after 7.8 exchanges per nm² of H for F, along the normal, aimed at point 1 of an evenly scattered sequence", "what_changes": "the impact's energy", "about": "These values are gathered from the members' own records, and the series may have further members that aren't given here. A pair of members is compared in the methods that have both. The methods disagree on it if two put it in opposite orders, each by more than any stated margin, and it's otherwise too close to tell if one is within that margin. Signs are counted likewise. A percentage is null where the mean size is within the margin. Agreement between methods doesn't show that they're right.", "quantities": [{"quantity": "the share of its energy that the projectile takes away, in %", "methods_and_checks": ["Each value is from one trajectory of a neutral atom into a slab at rest, by Born–Oppenheimer dynamics in VASP in the functional that is named. It hasn't been checked against measurements. The periodic cells are small, which can change what leaves and the damage. Such cells were tested against much larger ones with Ar, on a learned potential. Where either cell lost an atom off its top, both lost as many in about 70%. The counts of broken bonds differed by 28% of their mean. Bonds are judged by distance."], "members": [{"member": "25 eV", "note": "In r²SCAN: The Ar is reflected, and keeps 1.41 eV (5.6% of its energy). Nothing else leaves within 413 fs. Once relaxed, atoms of the slab that have moved by over 1 Å: 3 Si and 1 F (the deepest began 7.0 Å beneath the host's top), of which 1 took a like atom's place. The furthest move is 4.32 Å. Bonds between its remaining atoms that are broken: 7 Si–Si. New ones: 8 Si–Si (2.30 to 2.75 Å). Its own record lists a doubt.", "r²SCAN": 5.6}, {"member": "50 eV", "note": "In r²SCAN: The Ar is still trapped at the end, and once relaxed lies 1.7 Å beneath the host's top, 3.19 Å from the nearest Si. Nothing leaves within 539 fs. Once relaxed, atoms of the slab that have moved by over 1 Å: 5 Si and 1 F (the deepest began 3.9 Å beneath the host's top). The furthest move is 5.49 Å. Bonds between its remaining atoms that are broken: 14 Si–Si. New ones: 19 Si–Si (2.31 to 2.68 Å). Its own record lists a doubt.", "r²SCAN": 0.0}]}, {"quantity": "the projectile's greatest depth beneath the host's highest atom, in Å", "methods_and_checks": ["Each value is from one trajectory of a neutral atom into a slab at rest, by Born–Oppenheimer dynamics in VASP in the functional that is named. It hasn't been checked against measurements."], "members": [{"member": "25 eV", "note": "Its own record lists a doubt.", "r²SCAN": -0.41}, {"member": "50 eV", "note": "Its own record lists a doubt.", "r²SCAN": 1.98}]}, {"quantity": "the greatest kinetic energy of any of the slab's atoms, in eV", "methods_and_checks": ["Each value is from one trajectory of a neutral atom into a slab at rest, by Born–Oppenheimer dynamics in VASP in the functional that is named. It hasn't been checked against measurements."], "members": [{"member": "25 eV", "note": "Its own record lists a doubt.", "r²SCAN": 7.77}, {"member": "50 eV", "note": "Its own record lists a doubt.", "r²SCAN": 24.11}]}, {"quantity": "the potential energy at the step with the greatest force on the projectile, in eV", "methods_and_checks": ["Single points in VASP on structures from one r²SCAN trajectory for each member, counted from the slab at rest and the projectile far away. All the methods share those structures, and what an impact leaves is partly chance, so their agreement doesn't make a jump between members a trend. No such energy has been checked against a measurement."], "members": [{"member": "25 eV", "note": "Its own record lists a doubt.", "r²SCAN": 14.05, "r²SCAN+rVV10": 13.86, "PBEsol": 13.15, "RPBE": 14.43}, {"member": "50 eV", "note": "Its own record lists a doubt.", "r²SCAN": 24.59, "r²SCAN+rVV10": 24.4, "PBEsol": 23.53, "RPBE": 25.08, "HSE06": 24.84}], "agreement": {"margin": 0.2, "all methods": {"on_each_member's_sign": {"agree": 2, "disagree": 0}, "on_each_pair's_order": {"agree": 1, "disagree": 0}}, "r²SCAN+rVV10 against r²SCAN": {"on_each_member's_sign": {"agree": 2, "disagree": 0}, "on_each_pair's_order": {"agree": 1, "disagree": 0}, "mean_difference": -0.19, "mean_absolute_difference_as_percent_of_the_mean_size": 1.0, "mean_absolute_difference_in_changes_between_members_as_percent_of_their_mean_size": 0.0}, "PBEsol against r²SCAN": {"on_each_member's_sign": {"agree": 2, "disagree": 0}, "on_each_pair's_order": {"agree": 1, "disagree": 0}, "mean_difference": -0.98, "mean_absolute_difference_as_percent_of_the_mean_size": 5.1, "mean_absolute_difference_in_changes_between_members_as_percent_of_their_mean_size": 1.5}, "RPBE against r²SCAN": {"on_each_member's_sign": {"agree": 2, "disagree": 0}, "on_each_pair's_order": {"agree": 1, "disagree": 0}, "mean_difference": 0.435, "mean_absolute_difference_as_percent_of_the_mean_size": 2.3, "mean_absolute_difference_in_changes_between_members_as_percent_of_their_mean_size": 1.0}}}, {"quantity": "the lasting energy of the relaxed slab and of all that left it, in eV", "methods_and_checks": ["Single points in VASP on structures from one r²SCAN trajectory for each member, counted from the slab at rest and the projectile far away. All the methods share those structures, and what an impact leaves is partly chance, so their agreement doesn't make a jump between members a trend. No such energy has been checked against a measurement. The periodic cells are small, which can change what leaves and the damage. Such cells were tested against much larger ones with Ar, on a learned potential. Where either cell lost an atom off its top, both lost as many in about 70%. The counts of broken bonds differed by 28% of their mean. Bonds are judged by distance."], "members": [{"member": "25 eV", "note": "One k-point couples the damage to its periodic images, so each method's value includes +0.27 eV, by which a shifted 2×2 mesh changes r²SCAN's on the same structures. Its own record lists a doubt.", "r²SCAN": 7.64, "r²SCAN+rVV10": 7.54, "PBEsol": 6.32, "RPBE": 6.9}, {"member": "50 eV", "note": "One k-point couples the damage to its periodic images, so each method's value includes +0.29 eV, by which a shifted 2×2 mesh changes r²SCAN's on the same structures. Its own record lists a doubt.", "r²SCAN": 17.33, "r²SCAN+rVV10": 17.04, "PBEsol": 14.43, "RPBE": 15.68}], "agreement": {"margin": 0.3, "all methods": {"on_each_member's_sign": {"agree": 2, "disagree": 0}, "on_each_pair's_order": {"agree": 1, "disagree": 0}}, "r²SCAN+rVV10 against r²SCAN": {"on_each_member's_sign": {"agree": 2, "disagree": 0}, "on_each_pair's_order": {"agree": 1, "disagree": 0}, "mean_difference": -0.195, "mean_absolute_difference_as_percent_of_the_mean_size": 1.6, "mean_absolute_difference_in_changes_between_members_as_percent_of_their_mean_size": 2.0}, "PBEsol against r²SCAN": {"on_each_member's_sign": {"agree": 2, "disagree": 0}, "on_each_pair's_order": {"agree": 1, "disagree": 0}, "mean_difference": -2.11, "mean_absolute_difference_as_percent_of_the_mean_size": 16.9, "mean_absolute_difference_in_changes_between_members_as_percent_of_their_mean_size": 16.3}, "RPBE against r²SCAN": {"on_each_member's_sign": {"agree": 2, "disagree": 0}, "on_each_pair's_order": {"agree": 1, "disagree": 0}, "mean_difference": -1.19, "mean_absolute_difference_as_percent_of_the_mean_size": 9.6, "mean_absolute_difference_in_changes_between_members_as_percent_of_their_mean_size": 9.4}}}]}